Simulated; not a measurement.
{"formula": "La3BiO3", "space_group": "C2/m", "property": "Seebeck coefficient against doping and temperature", "of": {"carriers": "holes"}, "method": {"name": "Boltzmann equation at a constant relaxation time, on r²SCAN's bands with spin–orbit coupling", "program": "The DFT code and BoltzTraP2 26.3.1", "known_error": "In our tests on 18 doped crystals with gaps under 1 eV in r²SCAN, it missed 76 measured coefficients by 24 μV/K in the median, and nine in ten by under 100. Our checks add no k-points between the lines that a note describes, so a value can occasionally be off by several times what they show, above all where many bands cross near an edge, as in a supercell."}, "notes": ["The undoped values hang on the gap, and the coefficient above all on the assumption that electrons and holes have the same relaxation time. At 300 K they hold only for a perfect crystal, since a real one's defects can outnumber so few carriers.", "Each mass is that of one parabolic band with as many holes and the same conductivity or Seebeck coefficient. Those are of the holes alone, and count the undoped crystal's own among them.", "While one sign of carrier conducts, the coefficient depends on how the relaxation time changes with energy, and not on its length. The second set of values has scattering in proportion to the density of states, which in doped crystals missed measurements by more, nearly always falling short, and sometimes had the wrong sign.", "Doping only moves the Fermi level in the static crystal's bands, which is crude at 10²¹ per cm³. Phonon drag and polarons are left out, and whether the crystal can be so doped or so heated isn't calculated.", "The remaining notes are on the crystal's structure and ground state.", "With spin–orbit coupling a gap in r²SCAN is usually too narrow, so it needn't be nearer the real one than the gap without."], "caution": "Some of these results are doubtful; see the notes after them.", "structure": {"cell": {"a": 13.943, "b": 4.163, "c": 12.409, "beta": 118.79}, "sites": [["La", "4i", 0.1207, 0, 0.4427], ["La", "4i", 0.1285, 0, 0.9021], ["La", "4i", 0.3492, 0, 0.7954], ["Bi", "4i", 0.3768, 0, 0.3171], ["O", "4i", 0.0631, 0, 0.2009], ["O", "4i", 0.3105, 0, 0.5898], ["O", "4i", 0.341, 0, 0.9888]], "relaxed_in": "r²SCAN", "starting_structure": "a guess, made by putting other elements into another crystal's structure, and relaxing or resizing it with learned potentials"}, "values": {"net_doping_per_cm3": [1e+18, 1e+19, 1e+20, 1e+21], "seebeck_coefficient_microvolt_per_K": {"300 K": [499, 306, 143, 39], "600 K": [588, 416, 230, 65], "900 K": [382, 415, 271, 83]}, "seebeck_coefficient_with_scattering_by_density_of_states_microvolt_per_K": {"300 K": [424, 231, 76, 60], "600 K": [528, 342, 166, 83], "900 K": [435, 394, 234, 99]}, "seebeck_coefficient_by_axis_microvolt_per_K": {"best conducting": {"300 K": [502, 309, 146, 40], "600 K": [608, 421, 233, 66], "900 K": [482, 444, 274, 84]}, "second": {"300 K": [457, 262, 86, -31], "600 K": [337, 334, 143, -27], "900 K": [-306, 5, 171, -9]}, "third": {"300 K": [476, 282, 113, -33], "600 K": [249, 355, 166, -23], "900 K": [-388, -96, 184, -4]}}, "conductivity_over_relaxation_time_1e18_per_ohm_m_s": {"300 K": [0.075, 0.74, 6.9, 55], "600 K": [0.071, 0.65, 6.3, 53], "900 K": [0.4, 0.76, 5.8, 50]}, "conductivity_over_relaxation_time_by_axis_1e18_per_ohm_m_s": {"best conducting": {"300 K": [0.2, 2.0, 19, 160], "600 K": [0.2, 1.8, 18, 160], "900 K": [1.1, 2.1, 17, 150]}, "second": {"300 K": [0.014, 0.13, 0.94, 1.2], "600 K": [0.0092, 0.073, 0.58, 1.2], "900 K": [0.084, 0.083, 0.39, 1.1]}, "third": {"300 K": [0.0056, 0.055, 0.45, 0.9], "600 K": [0.0049, 0.036, 0.31, 0.83], "900 K": [0.062, 0.053, 0.22, 0.74]}}, "undoped_seebeck_coefficient_microvolt_per_K": {"300 K": 710, "600 K": 475, "900 K": 367}, "undoped_seebeck_coefficient_with_scattering_by_density_of_states_microvolt_per_K": {"300 K": 1039, "600 K": 587, "900 K": 437}, "undoped_seebeck_coefficient_by_axis_microvolt_per_K": {"best conducting": {"300 K": 1178, "600 K": 667, "900 K": 484}, "second": {"300 K": -632, "600 K": -384, "900 K": -340}, "third": {"300 K": -761, "600 K": -500, "900 K": -413}}, "undoped_conductivity_over_relaxation_time_1e18_per_ohm_m_s": {"300 K": 9.2e-06, "600 K": 0.022, "900 K": 0.37}, "undoped_conductivity_over_relaxation_time_by_axis_1e18_per_ohm_m_s": {"best conducting": {"300 K": 2.1e-05, "600 K": 0.054, "900 K": 0.97}, "second": {"300 K": 4.5e-06, "600 K": 0.0068, "900 K": 0.088}, "third": {"300 K": 2.4e-06, "600 K": 0.0047, "900 K": 0.065}}, "undoped_carriers_of_each_sign_per_cm3": {"300 K": 96000000000000.0, "600 K": 2.8e+17, "900 K": 5.5e+18}, "fermi_level_below_the_valence_band_top_eV": {"300 K": [-0.08, -0.02, 0.07, 0.25], "600 K": [-0.23, -0.11, 0.02, 0.25], "900 K": [-0.26, -0.2, -0.03, 0.25]}, "conductivity_mass_in_electron_masses": {"300 K": [0.38, 0.38, 0.41, 0.51], "600 K": [0.43, 0.43, 0.45, 0.53], "900 K": [0.47, 0.47, 0.48, 0.56]}, "seebeck_mass_in_electron_masses": {"300 K": [1.0, 1.1, 1.2, 1.3], "600 K": [1.3, 1.3, 1.3, 1.1], "900 K": [1.3, 1.3, 1.3, 0.97]}, "highest_power_factor_over_relaxation_time_1e10_W_per_m_K2_s": {"300 K": 16, "600 K": 41, "900 K": 56}, "doping_at_that_power_factor_per_cm3": {"300 K": 4e+20, "600 K": 3e+20, "900 K": 3e+20}, "seebeck_coefficient_at_that_power_factor_microvolt_per_K": {"300 K": 83, "600 K": 147, "900 K": 172}, "with_a_coefficient_of_at_least_100_microvolt_per_K": {"highest_power_factor_over_relaxation_time_1e10_W_per_m_K2_s": {"300 K": 16}, "doping_at_that_power_factor_per_cm3": {"300 K": 2e+20}, "seebeck_coefficient_at_that_power_factor_microvolt_per_K": {"300 K": 101}}, "gap_of_these_bands_eV": 0.68}, "ground_state": {"method": "r²SCAN", "program": "dft", "energy_above_hull_meV_per_atom": 0, "magnetic_order": "none"}, "notes_on_the_results": {"notes": ["The undoped crystal's own electrons and holes change the coefficient by 10 μV/K or more up to 10¹⁸ per cm³ at 600 K and up to 10¹⁹ at 900 K, and the second set's often at heavier doping and lower temperature too. Those values hang on the gap, and on giving electrons and holes the same relaxation time. r²SCAN usually makes a gap too narrow.", "The bands have a gap of 0.68 eV, against a gap of 0.83 eV without spin–orbit coupling. r²SCAN puts empty f bands too low and filled ones too high, so these results would be unreliable if the narrow f bands of La lay near a band edge, which this calculation doesn't tell.", "Within 0.3 eV of their top, the valence bands have maxima at Γ (one valley) and at the zone-boundary point k = (0, 0, 0.5) (one valley, 0.12 eV lower). Here k is in the reciprocal axes of the conventional cell. Valleys with a barrier of under 15 meV between them count as one. Where two bands cross, the interpolation can make the crossing look like a valley.", "The sums count the calculated bands' states within 1.2 eV of the band edges, with BoltzTraP2's limit on the Fermi function's argument (fd._FD_XMAX) set to 60. For the second set, our script finds the mean squared velocity at each energy in bins of 0.005 meV, on up to eight randomly shifted k-meshes.", "BoltzTraP2 interpolated the bands from 1,252 k-points that symmetry leaves distinct, and misses further points near the edges by about 1 meV. The crystal's lattice planes lie up to 10.9 Å apart, so each k-point near a band edge was put on a line of 12 across the zone, at right angles to those planes. As a check, the sums were repeated with lines of half as many, and with a Fourier series that is smoother from one line to the next, each time with other random shifts. That changes the given tables of Seebeck coefficients and conductivities by 4% or less, with a coefficient's size taken as at least 86 μV/K and at most 500.", "The values without an axis are for grains of all orientations side by side. In so low a symmetry the axes are the conductivity's principal ones, which are found anew at each doping and temperature. It can conduct under 5% as well along the second and along the third as it does at best, so the coefficient there is of little use, and a few carriers of the other sign can set it.", "The highest power factor is sought among the dopings of 10¹⁷ to 10²¹ per cm³ that give the coefficient the carriers' own sign, and leave the Fermi level within 0.5 eV of the gap. At 300 K its coefficient is under 100 μV/K in size, so the carriers' own conduction of heat would leave a poor thermoelectric.", "The remaining notes are on the crystal's structure and ground state.", "At its size, the gap in r²SCAN is typically 20 to 40% too narrow, by our tests, and can be under half the real one."]}, "run_times": {"this_property": ["r²SCAN+SOC single point with band energies, 8 runs (14 atoms, 81 k-points): from 28 s (bands at 40 k-points) to 4.5 min (bands at 192 k-points) on 16 vCPUs, summing to 17 min.", "BoltzTraP2, band interpolation and Boltzmann transport, 3 runs (14 atoms, 15 bands): from 50 s to 96 s (both of those: 1,252 irreducible k-points) on 4 vCPUs (AMD EPYC), summing to 4.0 min.", "BoltzTraP2, band interpolation and search for valleys (14 atoms, 15 bands, 683 irreducible k-points): 15 s on 4 vCPUs (AMD EPYC).", "Together these used 4.9 vCPU-hours."]}}